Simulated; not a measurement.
{"material": "P-3m1 Co₂AlSi₂(01-11) on Ima2 Ba₂In₂O₅(100)", "family": "metals on semiconductors and insulators", "design": {"substrate": "Ba2In2O5", "film": "Co2AlSi2", "fit": 1}, "method": "One abrupt interface between two stoichiometric slabs in vacuum, at 0 K, with the film strained to the substrate. Indices are on the axes of each space group's standard setting. Each crystal was relaxed beforehand in r²SCAN+rVV10 in VASP. The learned potential PET-MAD ranked its faces and endings, and with D3 chose the arrangement, and but for magnetic metals and some other magnets set the film's thinning and inner displacements and each slab's far face, which DFT holds as they are. r²SCAN+rVV10 in our DFT code (PAW, 480 eV, dipole correction) relaxed up to 6 Å on each side of the interface, and the same atoms of each slab alone, for up to three pairs of endings. The values are those of the pair with the highest work of separation less the cost of its two cuts, which is the potential's less what the bare slabs gain in DFT. That pair's bare substrate is then looked up in a table, made once beforehand, of the slabs that this library's calculations relaxed for the same cut of that face. The lowest in the same cell and on the same k-mesh is taken, unless one on another mesh, or in a smaller cell that tiles this one, is clearly lower. Any with more paired anions is passed over. The table's slab is run as it stands, in this cell and on this k-mesh, and here it's 0.22 J/m² lower than the search's own. So the work of separation, the substrate's bare levels and the dipole are that slab's. The bare film is the search's own, and may not be its lowest. The field that carries the joined cell's band edges to the interface is still fitted with the search's own slab. Band edges are those of the unstrained bulk crystals in HSE06, plus any spin–orbit shift, lined up by the atoms' potentials in each slab's middle, and followed to the interface along any field there. The spin–orbit shifts of Ba₂In₂O₅ are from r²SCAN in VASP.", "check_against_measurements": {"summary": "The barriers were compared with published measurements on 249 pairs, whatever face was measured and with a pair's two barriers related by its measured gap, and were 0.45 eV off for electrons and 0.53 for holes (root mean square), with the largest misses on wide gaps. Their differences between two substrates under one metal beat predicting none, though for electrons only narrowly without the gaps of over 5 eV, but those between two metals on one substrate didn't: they were 0.44 eV off against 0.38, though 70% of those measured at 0.2 eV or more had the right sign. The works were compared with those of 62 pairs, mostly from liquid drops on ceramics or glass and then raised by 28% (the median by which the solid metals' calculated surface energies exceed their liquids' measured surface tensions), and were 0.76 J/m² too high on average, most of all on nitrides, SiC and diamond, and their differences were worse than predicting none (1.04 against 0.54 J/m²). The dipole is unchecked. Where two metals' barriers were calculated to differ by 0.65 eV or more, the measured difference was typically a third of that, so a ranking of metals is the calculation's, and may not hold in real contacts. The 25 electron barriers that were calculated at 0.6 eV or less, with 1.5 eV or more for holes, were 0.5 eV too low on average. About a fifth of the library was added after this comparison: most of its magnets, ordered alloys and semimetals, every crystal of over 24 atoms, and those with Pr, Nd or a noble gas. Eleven electron barriers with those metals, seven of them Cr's, were then 0.77 eV off, or 0.43 without Cr on BN, which was 2.2 eV too low. Three more were stopped unfinished.", "properties": {"electron barrier": {"bar": "missed, with an error in a change of substrate of 0.63 eV, against a bar of 0.40 and 1.31 for predicting no change", "least_change_taken_as_resolved": "0.65 eV"}, "hole barrier": {"bar": "missed, with an error in a change of substrate of 0.80 eV, against a bar of 0.40 and 1.71 for predicting no change", "least_change_taken_as_resolved": "0.8 eV"}}, "failed": {"a barrier's change between two metals on one substrate": "an error of 0.44 eV, against a bar of 0.40 and 0.38 for predicting no change", "work of separation": "an error in a change of 1.04 J/m², against a bar of 0.45 and 0.54 for predicting no change"}}, "known_limit": "Against measurements of liquid metals on crystals with a gap, this method's works of separation did worse than predicting no change. They are those of ideal, clean faces, and can be many times the measured ones, above all on diamond, SiC and nitrides. Our DFT code often warns that a k-mesh, which is shifted off Γ, lacks the crystal's symmetry. For 107 bulk crystals with that warning, the HSE06 gaps were within 0.1 eV of VASP's. Its effect on the slabs is untested.", "warnings": ["Nothing tests how far the two crystals would react in time, or whether this interface could be grown. Other faces, endings or oxygen contents can give very different values."], "caution": "Some of these results are doubtful; see the notes after them.", "substrate": {"formula": "Ba2In2O5", "space_group": "Ima2", "lattice_lengths_A": [16.691, 6.109, 5.96], "face": "(100)", "cells_in_the_ending": 1, "outer_planes_before_relaxing": "InO, O₂ at 1.9 Å, Ba₂ at 2.4 Å (the cut goes through a plane of In₂O₂, and leaves it partly filled, with InO)", "on_the_relaxed_bare_face": "each element's outermost atom lies at a depth of 0.0 Å for O, 0.1 Å for In and 2.0 Å for Ba", "hse06_gap_eV": 2.18, "r2scan_rvv10_gap_without_spin_orbit_coupling_eV": 1.34, "spin_orbit_coupling_included": true, "bare_ionisation_energy_eV": 6.58, "bare_electron_affinity_eV": 4.4}, "film": {"formula": "Co2AlSi2", "space_group": "P-3m1", "lattice_lengths_A": [3.884, 3.884, 4.58], "face": "(01-11)", "cells_in_the_ending": 1, "outer_planes_before_relaxing": "Si, Co at 0.4 Å, Al at 0.9 Å, Co at 1.3 Å", "on_the_relaxed_bare_face": "each element's outermost atom lies at a depth of 0.0 Å for Si, 0.1 Å for Al and 0.4 Å for Co", "note": "The lattice lengths are the unstrained crystal's, and the bare levels the strained film's.", "bare_work_function_eV": 4.76}, "fit": "3 cells of Co₂AlSi₂(01-11) on 2 of Ba₂In₂O₅(100), with [10-1-1] along [01-1], in 72.8 Å² and 183 atoms; the film is strained by +4.9% and +4.9% in the plane and −3.3% along its normal", "values": {"electron_barrier_eV": 0.29, "hole_barrier_eV": 1.89, "work_of_separation_J_per_m2": 2.2, "shortest_distance_across_A": 1.61, "interface_dipole_eV": 0.07}, "standard_errors": {"electron_barrier_eV": 0.2, "hole_barrier_eV": 0.2, "interface_dipole_eV": 0.2}, "definitions": {"electron_barrier_eV": "The substrate's conduction edge less the Fermi level.", "hole_barrier_eV": "The Fermi level less the substrate's valence edge.", "work_of_separation_J_per_m2": "The energy to part the interface into two relaxed slabs, with the film still strained.", "shortest_distance_across_A": "The shortest distance between an atom of the substrate and one of the film.", "interface_dipole_eV": "How far joining raises the film's levels against the substrate's, from where a common vacuum level puts them.", "standard_errors": "Rough allowances for tied endings, a field in a slab, charge in r²SCAN's bands or a semimetal's gap on the k-mesh. They aren't statistical, and leave out the method's own error."}, "search": ["the learned potential PET-MAD, with D3's dispersion, relaxed 32 placings, and has a work of separation of 2.50 J/m² for this one, against its own bare slabs", "Ba₂In₂O₅ ends, before relaxing and in one cell of its face, in InO, O₂ at 1.9 Å, Ba₂ at 2.4 Å (the cut goes through a plane of In₂O₂, and leaves it partly filled, with InO)", "Co₂AlSi₂ ends, before relaxing and in one cell of its face, in Si, Co at 0.4 Å, Al at 0.9 Å, Co at 1.3 Å"], "other_endings": [], "bonding": "shortest distance across 1.61 Å (Si–O, the film's atom first); contacts within 1.17 times their covalent radii and 0.7 Å of both atoms' shortest: Si–O 2.7 per nm² at 1.61–1.65 Å, Al–O 1.4 per nm² at 1.79 Å, Co–O 2.7 per nm² at 1.97–2.00 Å, Co–In 5.5 per nm² at 2.43–2.69 Å, Al–In 2.7 per nm² at 2.73–3.07 Å, Si–Ba 1.4 per nm² at 3.68 Å", "structure": {"cell_A": [[5.96, 6.109, 0.0], [-5.96, 6.109, 0.0], [0.0, 0.0, 51.84]], "symbols": "In O O O Ba Ba O O In In O O Ba Ba O O In In O O O O Ba Ba O O In In O O Ba Ba O O In In O O O O Ba Ba O O In In O O Ba Ba O O In O In O O O Ba Ba O O In In O O Ba Ba O O In In O O O O Ba Ba O O In In O O Ba Ba O O In In O O O O Ba Ba O O In In O O Ba Ba O O In O Si Co Al Co Si Si Co Al Co Si Si Co Al Co Si Si Co Al Co Si Si Co Al Co Si Si Co Al Co Si Si Co Al Co Si Si Co Al Co Si Si Co Al Co Si Si Co Al Co Si Si Co Al Co Si Si Co Al Co Si Si Co Al Co Si Si Co Al Co Si Si Co Al Co Si", "substrate_atoms": 108, "positions_from_the_learned_potential_A": [[2.97, 5.39, 7.47], [3.0, 3.66, 6.77], [-3.03, 6.49, 9.06], [-0.18, 8.88, 9.54], [-0.02, 6.33, 9.87], [-2.91, 9.04, 9.75], [1.51, 4.61, 11.51], [4.45, 4.67, 11.55], [-3.01, 6.11, 11.82], [-0.02, 9.21, 11.59], [-4.48, 7.63, 11.78], [-1.54, 7.62, 11.84], [-0.0, 12.13, 13.51], [2.98, 3.14, 13.51], [2.82, 5.78, 13.97], [-0.16, 9.49, 13.97], [0.15, 2.68, 15.86], [-2.83, 6.49, 15.86], [-3.76, 8.36, 15.86], [-0.78, 6.91, 15.86], [-0.16, 9.49, 17.75], [2.82, 5.78, 17.75], [2.98, 3.14, 18.22], [-0.0, 12.13, 18.22], [-1.5, 7.61, 19.9], [1.48, 1.55, 19.9], [-0.03, 9.16, 20.04], [-3.01, 6.11, 20.04], [4.46, 4.61, 20.17], [1.48, 4.56, 20.17], [-2.98, 9.08, 21.85], [-0.0, 6.2, 21.85], [-0.16, 8.84, 22.32], [-3.14, 6.44, 22.32], [3.13, 5.73, 24.21], [0.15, 3.43, 24.21], [-0.78, 11.42, 24.21], [2.2, 3.86, 24.21], [-3.14, 6.44, 26.1], [-0.16, 8.84, 26.1], [-0.0, 6.2, 26.56], [-2.98, 9.08, 26.56], [1.43, 4.57, 28.41], [4.42, 4.64, 28.07], [-3.0, 6.11, 28.36], [-0.1, 9.19, 28.33], [1.47, 1.56, 28.59], [-1.5, 7.57, 28.5], [-0.0, 12.12, 30.27], [-2.79, 9.19, 30.55], [3.15, 5.9, 30.62], [-0.06, 9.55, 30.39], [-2.71, 5.5, 32.53], [-2.34, 8.57, 33.27], [-2.99, 5.39, 7.47], [-2.96, 3.66, 6.77], [2.93, 6.49, 9.06], [-0.18, 2.77, 9.54], [-0.02, 0.22, 9.87], [3.05, 9.04, 9.75], [-4.45, 4.61, 11.51], [-1.51, 4.67, 11.55], [2.95, 6.11, 11.82], [-0.02, 3.1, 11.59], [1.48, 7.63, 11.78], [4.42, 7.62, 11.84], [-0.0, 6.02, 13.51], [-2.98, 3.14, 13.51], [-3.14, 5.78, 13.97], [-0.16, 3.38, 13.97], [0.15, 8.78, 15.86], [3.13, 6.49, 15.86], [2.2, 8.36, 15.86], [-0.78, 0.8, 15.86], [-0.16, 3.38, 17.75], [-3.14, 5.78, 17.75], [-2.98, 3.14, 18.22], [-0.0, 6.02, 18.22], [4.46, 7.61, 19.9], [1.48, 7.66, 19.9], [-0.03, 3.05, 20.04], [2.95, 6.11, 20.04], [-1.5, 4.61, 20.17], [1.48, 10.66, 20.17], [2.98, 9.08, 21.85], [-0.0, 0.09, 21.85], [-0.16, 2.73, 22.32], [2.82, 6.44, 22.32], [-2.83, 5.73, 24.21], [0.15, 9.54, 24.21], [-0.78, 5.31, 24.21], [-3.76, 3.86, 24.21], [2.82, 6.44, 26.1], [-0.16, 2.73, 26.1], [-0.0, 0.09, 26.56], [2.98, 9.08, 26.56], [-4.46, 4.58, 28.17], [-1.51, 4.54, 28.38], [2.97, 6.1, 28.38], [-0.01, 3.03, 28.26], [1.46, 7.61, 28.47], [-1.5, 1.57, 28.59], [0.05, 6.03, 30.24], [2.56, 9.2, 30.15], [-3.06, 5.87, 30.61], [0.76, 3.38, 31.89], [3.18, 6.79, 32.43], [1.1, 7.39, 32.22], [4.5, 5.29, 45.07], [-0.39, 9.36, 44.75], [-4.95, 5.29, 44.91], [2.31, 9.36, 44.39], [-2.49, 9.37, 44.21], [0.72, 9.36, 42.8], [-3.97, 5.29, 42.55], [-2.65, 3.25, 42.25], [-1.34, 9.36, 41.87], [0.03, 11.4, 41.43], [-3.16, 5.29, 40.41], [4.19, 5.29, 40.04], [-0.48, 9.36, 39.63], [-5.14, 5.29, 39.21], [2.21, 9.35, 38.84], [4.94, 5.29, 37.8], [0.38, 9.34, 37.44], [-4.32, 5.28, 37.01], [-2.98, 3.26, 36.62], [-1.59, 9.33, 36.31], [1.2, 9.32, 35.17], [-3.43, 5.28, 34.84], [-1.96, 7.31, 34.48], [-0.79, 9.41, 34.1], [0.45, 11.38, 33.87], [-1.46, 7.33, 45.07], [-0.39, 5.29, 44.75], [1.01, 7.33, 44.91], [2.31, 5.29, 44.39], [-2.49, 5.29, 44.21], [0.72, 5.29, 42.8], [1.99, 7.33, 42.55], [3.31, 5.29, 42.25], [-1.34, 5.29, 41.87], [0.03, 7.33, 41.43], [2.8, 7.33, 40.41], [-1.77, 7.32, 40.04], [-0.48, 5.29, 39.63], [0.82, 7.32, 39.21], [2.21, 5.28, 38.84], [-1.03, 7.32, 37.8], [0.35, 5.28, 37.38], [1.68, 7.31, 37.02], [2.97, 5.25, 36.67], [-1.68, 5.26, 36.35], [1.32, 5.23, 35.07], [2.6, 7.31, 34.9], [-1.99, 3.23, 34.42], [-0.74, 5.3, 34.24], [0.54, 7.3, 33.76], [-1.46, 3.26, 45.07], [-0.39, 1.22, 44.75], [1.01, 3.26, 44.91], [-3.65, 7.33, 44.39], [3.47, 7.33, 44.21], [0.72, 1.22, 42.8], [1.99, 3.25, 42.55], [-2.65, 7.33, 42.25], [4.62, 7.32, 41.87], [0.03, 3.25, 41.43], [2.8, 3.26, 40.41], [-1.77, 3.25, 40.04], [-0.48, 1.22, 39.63], [0.82, 3.25, 39.21], [-3.75, 7.32, 38.84], [-1.02, 3.25, 37.81], [0.39, 1.24, 37.44], [1.67, 3.25, 36.97], [-2.99, 7.32, 36.6], [4.42, 7.36, 36.27], [1.17, 1.28, 35.15], [2.65, 3.32, 34.76], [4.01, 5.3, 34.6], [-0.76, 1.17, 34.06], [0.43, 3.3, 33.46]], "relaxed_positions_A": [[2.97, 5.39, 7.47], [3.0, 3.66, 6.77], [-3.03, 6.49, 9.06], [-0.18, 8.88, 9.54], [-0.02, 6.33, 9.87], [-2.91, 9.04, 9.75], [1.51, 4.61, 11.51], [4.45, 4.67, 11.55], [-3.01, 6.11, 11.82], [-0.02, 9.21, 11.59], [-4.48, 7.63, 11.78], [-1.54, 7.62, 11.84], [-0.0, 12.13, 13.51], [2.98, 3.14, 13.51], [2.82, 5.78, 13.97], [-0.16, 9.49, 13.97], [0.15, 2.68, 15.86], [-2.83, 6.49, 15.86], [-3.76, 8.36, 15.86], [-0.78, 6.91, 15.86], [-0.16, 9.49, 17.75], [2.82, 5.78, 17.75], [2.98, 3.14, 18.22], [-0.0, 12.13, 18.22], [-1.5, 7.61, 19.9], [1.48, 1.55, 19.9], [-0.03, 9.16, 20.04], [-3.01, 6.11, 20.04], [4.46, 4.61, 20.17], [1.48, 4.56, 20.17], [-2.98, 9.08, 21.85], [-0.0, 6.2, 21.85], [-0.16, 8.84, 22.32], [-3.14, 6.44, 22.32], [3.13, 5.73, 24.21], [0.15, 3.43, 24.21], [-0.78, 11.42, 24.21], [2.2, 3.86, 24.21], [-3.14, 6.44, 26.1], [-0.16, 8.84, 26.1], [-0.0, 6.2, 26.56], [-2.98, 9.08, 26.56], [1.44, 4.57, 28.41], [4.43, 4.64, 28.07], [-3.0, 6.11, 28.36], [-0.1, 9.19, 28.32], [1.48, 1.56, 28.58], [-1.49, 7.56, 28.47], [0.01, 12.11, 30.27], [-2.8, 9.18, 30.54], [3.16, 5.88, 30.61], [-0.06, 9.55, 30.38], [-2.64, 5.57, 32.53], [-2.32, 8.5, 33.22], [-2.99, 5.39, 7.47], [-2.96, 3.66, 6.77], [2.93, 6.49, 9.06], [-0.18, 2.77, 9.54], [-0.02, 0.22, 9.87], [3.05, 9.04, 9.75], [-4.45, 4.61, 11.51], [-1.51, 4.67, 11.55], [2.95, 6.11, 11.82], [-0.02, 3.1, 11.59], [1.48, 7.63, 11.78], [4.42, 7.62, 11.84], [-0.0, 6.02, 13.51], [-2.98, 3.14, 13.51], [-3.14, 5.78, 13.97], [-0.16, 3.38, 13.97], [0.15, 8.78, 15.86], [3.13, 6.49, 15.86], [2.2, 8.36, 15.86], [-0.78, 0.8, 15.86], [-0.16, 3.38, 17.75], [-3.14, 5.78, 17.75], [-2.98, 3.14, 18.22], [-0.0, 6.02, 18.22], [4.46, 7.61, 19.9], [1.48, 7.66, 19.9], [-0.03, 3.05, 20.04], [2.95, 6.11, 20.04], [-1.5, 4.61, 20.17], [1.48, 10.66, 20.17], [2.98, 9.08, 21.85], [-0.0, 0.09, 21.85], [-0.16, 2.73, 22.32], [2.82, 6.44, 22.32], [-2.83, 5.73, 24.21], [0.15, 9.54, 24.21], [-0.78, 5.31, 24.21], [-3.76, 3.86, 24.21], [2.82, 6.44, 26.1], [-0.16, 2.73, 26.1], [-0.0, 0.09, 26.56], [2.98, 9.08, 26.56], [-4.45, 4.58, 28.17], [-1.49, 4.54, 28.37], [2.98, 6.1, 28.38], [-0.01, 3.03, 28.26], [1.47, 7.61, 28.47], [-1.49, 1.56, 28.59], [0.04, 6.02, 30.24], [2.55, 9.2, 30.2], [-3.04, 5.88, 30.61], [0.74, 3.4, 31.87], [3.15, 6.73, 32.44], [1.11, 7.4, 32.18], [4.48, 5.3, 45.04], [-0.4, 9.37, 44.72], [-4.97, 5.3, 44.89], [2.3, 9.37, 44.37], [-2.5, 9.37, 44.19], [0.71, 9.37, 42.78], [-3.98, 5.29, 42.52], [-2.66, 3.26, 42.23], [-1.35, 9.37, 41.85], [0.02, 11.41, 41.4], [-3.18, 5.3, 40.38], [4.17, 5.29, 40.02], [-0.49, 9.37, 39.6], [-5.16, 5.29, 39.19], [2.19, 9.36, 38.82], [4.92, 5.29, 37.78], [0.35, 9.35, 37.4], [-4.36, 5.29, 36.96], [-3.01, 3.26, 36.59], [-1.63, 9.35, 36.29], [1.19, 9.34, 35.12], [-3.44, 5.27, 34.81], [-1.94, 7.32, 34.5], [-0.8, 9.41, 34.09], [0.46, 11.39, 33.85], [-1.48, 7.34, 45.04], [-0.4, 5.3, 44.72], [0.99, 7.33, 44.89], [2.3, 5.3, 44.37], [-2.5, 5.3, 44.19], [0.71, 5.29, 42.78], [1.98, 7.33, 42.52], [3.3, 5.29, 42.23], [-1.35, 5.29, 41.85], [0.02, 7.33, 41.4], [2.78, 7.33, 40.38], [-1.79, 7.33, 40.02], [-0.49, 5.29, 39.6], [0.8, 7.33, 39.19], [2.19, 5.29, 38.82], [-1.06, 7.33, 37.79], [0.32, 5.28, 37.29], [1.65, 7.32, 36.98], [2.94, 5.27, 36.64], [-1.73, 5.27, 36.35], [1.37, 5.26, 34.98], [2.61, 7.34, 34.85], [-1.95, 3.25, 34.41], [-0.72, 5.33, 34.29], [0.55, 7.34, 33.73], [-1.48, 3.26, 45.04], [-0.4, 1.22, 44.72], [0.99, 3.26, 44.89], [-3.66, 7.33, 44.37], [3.46, 7.34, 44.19], [0.71, 1.22, 42.78], [1.98, 3.26, 42.52], [-2.66, 7.33, 42.23], [4.61, 7.33, 41.85], [0.02, 3.26, 41.4], [2.78, 3.26, 40.38], [-1.79, 3.26, 40.02], [-0.49, 1.22, 39.6], [0.8, 3.26, 39.19], [-3.77, 7.32, 38.82], [-1.06, 3.25, 37.8], [0.36, 1.24, 37.38], [1.65, 3.26, 36.92], [-3.02, 7.33, 36.58], [4.35, 7.37, 36.3], [1.2, 1.29, 35.11], [2.64, 3.33, 34.68], [4.03, 5.31, 34.6], [-0.75, 1.18, 34.08], [0.49, 3.33, 33.47]], "largest_force_eV_per_A": 0.058}, "notes_on_the_results": {"warnings": ["Alone, the slab of Ba₂In₂O₅ has states deep in its gap, as a face that isn't fully reconstructed does. Its bare levels, the dipole and the work may therefore be far from a real surface's, and so may the line-up where the crystals hardly bond.", "The Fermi level has reached r²SCAN's own conduction band, whose carriers hold it back, so the barriers are less sure. The edges are read just behind the relaxed atoms.", "The joined cell has rearranged, moving an atom of O in Ba₂In₂O₅ by 1.6 Å, and another search could end elsewhere.", "The crystals have begun to react or mix, and the values include that. These atoms have lost at least half of their shortest bonds to their own crystal, and are bonded to the other: 1 In of Ba₂In₂O₅ (from O to Co), 1 O of Ba₂In₂O₅ (from In to Al) and 1 O of Ba₂In₂O₅ (from In to Si).", "Alone, the slab of Ba₂In₂O₅ has rearranged, moving an atom of In by 3.6 Å. Its bare levels are that slab's, and the work is measured against it.", "The method joins the film to the table's slab again only where under 0.5 J/m² of work is left, so this joined cell is the search's own, and may not be the lowest. A lower one would have a higher work, and could have another line-up and dipole.", "The comparison with measurements had each search's own bare slabs and joined cell, so it doesn't test a work that is found this way."]}, "run_times": ["structure search with the learned potential PET-MAD and D3 (183 atoms): 660 s on 16 vCPUs (AMD EPYC).", "r²SCAN+rVV10 potentials and edges of a bulk crystal in our DFT code (18 atoms): 17 s on 16 vCPUs (AMD EPYC).", "HSE06 band edges of a bulk crystal in our DFT code (18 atoms): 14 s on 60 vCPUs (AMD EPYC).", "r²SCAN+rVV10 relaxation of a slab in our DFT code, 3 runs (75 to 183 atoms): 41 to 548 s each on 16 vCPUs (AMD EPYC).", "r²SCAN+rVV10 single point of a slab in our DFT code, 3 runs (75 to 183 atoms): 30 to 535 s each on 16 vCPUs (AMD EPYC).", "r²SCAN+rVV10 single point of the table's slab in our DFT code (108 atoms): 483 s on 16 vCPUs (Intel Xeon).", "HSE06 band edges of Ba₂In₂O₅, at listed points and over the zone, in our DFT code (18 atoms): 31 s on 16 vCPUs (AMD EPYC)."]}